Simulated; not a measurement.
{"material": "P-3m1 Sb₂Te(0001) on I-42d CuGaTe₂(110)", "family": "metals on semiconductors and insulators", "design": {"substrate": "CuGaTe2", "film": "Sb2Te", "fit": 1}, "method": "One abrupt interface between two stoichiometric slabs in vacuum, at 0 K, with the film strained to the substrate. Indices are on the axes of each space group's standard setting. Each crystal was relaxed beforehand in r²SCAN+rVV10 in VASP. The learned potential PET-MAD ranked its faces and endings, and with D3 chose the arrangement, and but for magnetic metals and some other magnets set the film's thinning and inner displacements and each slab's far face, which DFT holds as they are. r²SCAN+rVV10 in our DFT code (PAW, 480 eV, dipole correction) relaxed up to 6 Å on each side of the interface, and the same atoms of each slab alone, for up to three pairs of endings. The values are those of the pair with the highest work of separation less the cost of its two cuts, which is the potential's less what the bare slabs gain in DFT. Band edges are those of the unstrained bulk crystals in HSE06, plus any spin–orbit shift from r²SCAN in VASP, lined up by the atoms' potentials in each slab's middle, and followed to the interface along any field there.", "check_against_measurements": {"summary": "The barriers were compared with published measurements on 249 pairs, whatever face was measured and with a pair's two barriers related by its measured gap, and were 0.45 eV off for electrons and 0.53 for holes (root mean square), with the largest misses on wide gaps. Their differences between two substrates under one metal beat predicting none, though for electrons only narrowly without the gaps of over 5 eV, but those between two metals on one substrate didn't: they were 0.44 eV off against 0.38, though 70% of those measured at 0.2 eV or more had the right sign. The works were compared with those of 62 pairs, mostly from liquid drops on ceramics or glass and then raised by 28% (the median by which the solid metals' calculated surface energies exceed their liquids' measured surface tensions), and were 0.76 J/m² too high on average, most of all on nitrides, SiC and diamond, and their differences were worse than predicting none (1.04 against 0.54 J/m²). The dipole is unchecked. Where two metals' barriers were calculated to differ by 0.65 eV or more, the measured difference was typically a third of that, so a ranking of metals is the calculation's, and may not hold in real contacts. The 25 electron barriers that were calculated at 0.6 eV or less, with 1.5 eV or more for holes, were 0.5 eV too low on average. About a fifth of the library was added after this comparison: most of its magnets, ordered alloys and semimetals, every crystal of over 24 atoms, and those with Pr, Nd or a noble gas. Eleven electron barriers with those metals, seven of them Cr's, were then 0.77 eV off, or 0.43 without Cr on BN, which was 2.2 eV too low. Three more were stopped unfinished.", "properties": {"electron barrier": {"bar": "missed, with an error in a change of substrate of 0.63 eV, against a bar of 0.40 and 1.31 for predicting no change", "least_change_taken_as_resolved": "0.65 eV"}, "hole barrier": {"bar": "missed, with an error in a change of substrate of 0.80 eV, against a bar of 0.40 and 1.71 for predicting no change", "least_change_taken_as_resolved": "0.8 eV"}}, "failed": {"a barrier's change between two metals on one substrate": "an error of 0.44 eV, against a bar of 0.40 and 0.38 for predicting no change", "work of separation": "an error in a change of 1.04 J/m², against a bar of 0.45 and 0.54 for predicting no change"}}, "known_limit": "Against measurements of liquid metals on crystals with a gap, this method's works of separation did worse than predicting no change. They are those of ideal, clean faces, and can be many times the measured ones, above all on diamond, SiC and nitrides. Our DFT code often warns that a k-mesh, which is shifted off Γ, lacks the crystal's symmetry. For 107 bulk crystals with that warning, the HSE06 gaps were within 0.1 eV of VASP's. Its effect on the slabs is untested.", "warnings": ["Nothing tests how far the two crystals would react in time, or whether this interface could be grown. Other faces, endings or oxygen contents can give very different values."], "caution": "Some of these results are doubtful; see the notes after them.", "substrate": {"formula": "CuGaTe2", "space_group": "I-42d", "lattice_lengths_A": [6.003, 6.003, 11.971], "face": "(110)", "cells_in_the_ending": 1, "outer_planes_before_relaxing": "CuGaTe₂, CuGaTe₂ at 2.2 Å", "on_the_relaxed_bare_face": "each element's outermost atom lies at a depth of 0.0 Å for Te, 0.9 Å for Ga and 0.9 Å for Cu", "hse06_gap_eV": 1.2, "r2scan_rvv10_gap_without_spin_orbit_coupling_eV": 0.78, "spin_orbit_coupling_included": true, "bare_ionisation_energy_eV": 4.98, "bare_electron_affinity_eV": 3.78}, "film": {"formula": "Sb2Te", "space_group": "P-3m1", "lattice_lengths_A": [4.316, 4.316, 17.768], "face": "(0001)", "cells_in_the_ending": 1, "outer_planes_before_relaxing": "Te, Sb at 1.7 Å", "on_the_relaxed_bare_face": "each element's outermost atom lies at a depth of 0.0 Å for Te and 1.7 Å for Sb", "note": "The lattice lengths are the unstrained crystal's, and the bare levels the strained film's.", "bare_work_function_eV": 4.1}, "fit": "10 cells of Sb₂Te(0001) on 3 of CuGaTe₂(110), with [1-100] along [1-11], in 152.4 Å² and 222 atoms; the film is strained by −1.8% and −3.7% in the plane and +4.5% along its normal", "values": {"electron_barrier_eV": 0.79, "hole_barrier_eV": 0.41, "work_of_separation_J_per_m2": 0.18, "shortest_distance_across_A": 2.87, "interface_dipole_eV": -0.47}, "standard_errors": {"electron_barrier_eV": 0.11, "hole_barrier_eV": 0.11, "interface_dipole_eV": 0.11, "shortest_distance_across_A": 0.08}, "definitions": {"electron_barrier_eV": "The substrate's conduction edge less the Fermi level.", "hole_barrier_eV": "The Fermi level less the substrate's valence edge.", "work_of_separation_J_per_m2": "The energy to part the interface into two relaxed slabs, with the film still strained.", "shortest_distance_across_A": "The shortest distance between an atom of the substrate and one of the film.", "interface_dipole_eV": "How far joining raises the film's levels against the substrate's, from where a common vacuum level puts them.", "standard_errors": "Rough allowances for tied endings, a field in a slab, charge in r²SCAN's bands or a semimetal's gap on the k-mesh. They aren't statistical, and leave out the method's own error."}, "search": ["the learned potential PET-MAD, with D3's dispersion, relaxed 32 placings of 2 pairs of endings, and has a work of separation of 0.17 J/m² for this one", "CuGaTe₂ ends, before relaxing and in one cell of its face, in CuGaTe₂, CuGaTe₂ at 2.2 Å", "Sb₂Te ends, before relaxing and in one cell of its face, in Te, Sb at 1.7 Å"], "other_endings": ["in the same DFT with Sb₂Te ending in Sb, Sb at 1.5 Å, which ranks 0.00 J/m² behind: electron barrier 0.94 eV, hole barrier 0.26 eV, dipole −0.64 eV and work of separation 0.18 J/m², with a bare work function of 4.08 eV for Sb₂Te and Sb–Cu nearest across (its joined cell's furthest atom, of Cu, moved 0.69 Å; less sure, for charge in r²SCAN's own bands)", "another pair of endings ties with the first, in this ranking or in the potential's alone, so its values could have come first"], "bonding": "shortest distance across 2.87 Å (Te–Ga, the film's atom first); contacts within 1.17 times their covalent radii and 0.7 Å of both atoms' shortest: Te–Ga 0.7 per nm² at 2.87 Å", "structure": {"cell_A": [[7.338, 0.0, 0.0], [0.057, 20.775, 0.0], [0.0, 0.0, 53.76]], "symbols": "Te Cu Ga Te Te Cu Ga Te Te Cu Ga Te Te Cu Ga Te Te Cu Ga Te Te Cu Ga Te Te Cu Ga Te Te Cu Ga Te Te Cu Ga Te Te Cu Ga Te Te Cu Ga Te Te Cu Ga Te Te Cu Ga Te Te Cu Ga Te Te Cu Ga Te Te Cu Ga Te Te Cu Ga Te Te Cu Ga Te Te Cu Ga Te Te Cu Ga Te Te Cu Ga Te Te Cu Ga Te Te Cu Ga Te Te Cu Ga Te Te Cu Ga Te Te Cu Ga Te Te Cu Ga Te Te Cu Ga Te Te Cu Ga Te Te Cu Ga Te Te Cu Ga Te Te Cu Ga Te Te Cu Ga Te Sb Sb Sb Sb Te Sb Te Sb Te Sb Sb Sb Sb Te Sb Te Sb Te Sb Sb Sb Sb Te Sb Te Sb Te Sb Sb Sb Sb Te Sb Te Sb Te Sb Sb Sb Sb Te Sb Te Sb Te Sb Sb Sb Sb Te Sb Te Sb Te Sb Sb Sb Sb Te Sb Te Sb Te Sb Sb Sb Sb Te Sb Te Sb Te Sb Sb Sb Sb Te Sb Te Sb Te Sb Sb Sb Sb Te Sb Te Sb Te", "substrate_atoms": 132, "positions_from_the_learned_potential_A": [[7.25, 2.7, 6.91], [2.1, 3.82, 7.6], [6.86, 0.21, 7.57], [2.34, 6.11, 6.63], [3.66, 2.52, 9.07], [1.43, 6.84, 8.92], [6.1, 3.53, 9.11], [6.24, 6.15, 9.17], [2.49, 6.08, 11.16], [7.34, 0.01, 11.22], [2.46, 3.44, 11.22], [7.3, 2.58, 11.27], [6.1, 6.02, 13.3], [6.12, 3.46, 13.34], [3.73, 20.78, 13.34], [3.7, 2.64, 13.39], [0.04, 2.64, 15.42], [2.46, 3.46, 15.47], [0.0, 0.0, 15.47], [2.43, 6.02, 15.52], [3.65, 2.56, 17.54], [3.73, 20.78, 17.59], [6.12, 3.46, 17.59], [6.16, 6.1, 17.64], [2.49, 6.1, 19.66], [0.0, 0.0, 19.71], [2.46, 3.46, 19.71], [7.32, 2.56, 19.76], [6.1, 6.02, 21.79], [6.12, 3.46, 21.83], [3.73, 20.78, 21.83], [3.7, 2.64, 21.88], [0.03, 2.62, 23.88], [2.44, 3.48, 23.95], [0.06, 20.76, 23.96], [2.46, 6.04, 24.0], [3.67, 2.45, 25.95], [1.4, 6.93, 26.16], [6.1, 3.48, 26.03], [6.27, 6.1, 26.05], [2.5, 6.14, 28.33], [6.92, 0.18, 27.69], [2.15, 3.77, 27.58], [7.23, 2.66, 28.25], [4.82, 9.63, 6.91], [7.01, 10.75, 7.6], [4.43, 7.13, 7.57], [7.25, 13.03, 6.63], [1.24, 9.44, 9.07], [6.34, 13.76, 8.92], [3.67, 10.45, 9.11], [3.81, 13.07, 9.17], [0.06, 13.01, 11.16], [4.91, 6.94, 11.22], [0.03, 10.37, 11.22], [4.88, 9.5, 11.27], [3.68, 12.94, 13.3], [3.7, 10.39, 13.34], [1.24, 6.92, 13.34], [1.28, 9.56, 13.39], [4.95, 9.56, 15.42], [0.03, 10.39, 15.47], [4.91, 6.92, 15.47], [7.35, 12.94, 15.52], [1.22, 9.48, 17.54], [1.24, 6.92, 17.59], [3.7, 10.39, 17.59], [3.73, 13.02, 17.64], [0.06, 13.02, 19.66], [4.91, 6.92, 19.71], [0.03, 10.39, 19.71], [4.89, 9.48, 19.76], [3.68, 12.94, 21.79], [3.7, 10.39, 21.83], [1.24, 6.92, 21.83], [1.28, 9.56, 21.88], [4.95, 9.58, 23.92], [0.06, 10.35, 24.03], [4.94, 6.96, 23.95], [7.35, 12.93, 24.01], [1.2, 9.5, 26.17], [6.23, 13.82, 26.12], [3.68, 10.39, 26.11], [3.77, 13.03, 26.11], [7.15, 13.09, 28.37], [4.65, 7.15, 27.63], [7.32, 10.52, 28.36], [4.82, 9.57, 28.32], [2.4, 16.55, 6.91], [4.59, 17.67, 7.6], [2.0, 14.06, 7.57], [4.82, 19.96, 6.63], [6.15, 16.37, 9.07], [3.91, 20.69, 8.92], [1.24, 17.38, 9.11], [1.38, 20.0, 9.17], [4.97, 19.93, 11.16], [2.48, 13.86, 11.22], [4.94, 17.29, 11.22], [2.45, 16.43, 11.27], [1.25, 19.87, 13.3], [1.27, 17.31, 13.34], [6.15, 13.85, 13.34], [6.19, 16.49, 13.39], [2.52, 16.49, 15.42], [4.94, 17.31, 15.47], [2.48, 13.85, 15.47], [4.92, 19.87, 15.52], [6.13, 16.41, 17.54], [6.15, 13.85, 17.59], [1.27, 17.31, 17.59], [1.31, 19.95, 17.64], [4.97, 19.95, 19.66], [2.48, 13.85, 19.71], [4.94, 17.31, 19.71], [2.46, 16.41, 19.76], [1.25, 19.87, 21.79], [1.27, 17.31, 21.83], [6.15, 13.85, 21.83], [6.19, 16.49, 21.88], [2.48, 16.48, 23.92], [4.93, 17.24, 24.0], [2.48, 13.84, 23.97], [4.94, 19.81, 23.96], [6.07, 16.37, 26.14], [3.75, 20.64, 26.04], [1.2, 17.27, 26.1], [1.3, 19.92, 26.11], [4.75, 19.97, 28.25], [2.04, 13.96, 27.67], [4.75, 17.38, 28.28], [2.3, 16.4, 28.3], [0.17, 20.44, 47.13], [2.6, 20.44, 45.56], [1.3, 1.75, 43.18], [0.11, 20.45, 41.61], [2.59, 20.44, 38.89], [1.3, 1.74, 37.14], [0.09, 20.42, 35.17], [2.54, 20.44, 33.24], [1.27, 1.7, 31.48], [0.13, 3.82, 47.13], [2.56, 3.82, 45.56], [1.31, 5.9, 43.18], [0.07, 3.83, 41.61], [2.54, 3.82, 38.89], [1.32, 5.9, 37.14], [0.08, 3.84, 35.25], [2.49, 3.78, 33.17], [1.16, 5.82, 31.52], [3.79, 1.74, 47.13], [6.22, 1.75, 45.56], [4.98, 3.82, 43.18], [3.73, 1.75, 41.61], [6.2, 1.74, 38.89], [4.98, 3.82, 37.14], [3.74, 1.76, 35.21], [6.16, 1.79, 33.24], [4.89, 3.81, 31.44], [0.14, 7.97, 47.13], [2.57, 7.98, 45.56], [1.32, 10.06, 43.18], [0.08, 7.98, 41.61], [2.55, 7.97, 38.89], [1.33, 10.05, 37.14], [0.05, 8.0, 35.16], [2.48, 7.94, 33.15], [1.13, 9.99, 30.93], [3.8, 5.9, 47.13], [6.23, 5.9, 45.56], [4.99, 7.98, 43.18], [3.74, 5.91, 41.61], [6.22, 5.9, 38.89], [4.99, 7.98, 37.14], [3.66, 5.96, 35.13], [6.15, 5.86, 33.24], [4.91, 7.82, 31.43], [0.15, 12.13, 47.13], [2.58, 12.13, 45.56], [1.34, 14.21, 43.18], [0.09, 12.14, 41.61], [2.56, 12.13, 38.89], [1.34, 14.21, 37.14], [0.04, 12.17, 35.06], [2.56, 12.14, 33.09], [1.36, 14.26, 31.4], [3.81, 10.05, 47.13], [6.25, 10.06, 45.56], [5.0, 12.14, 43.18], [3.75, 10.06, 41.61], [6.23, 10.05, 38.89], [5.0, 12.13, 37.14], [3.78, 10.05, 35.14], [6.21, 10.03, 32.86], [4.91, 12.19, 31.33], [0.16, 16.28, 47.13], [2.59, 16.29, 45.56], [1.35, 18.37, 43.18], [0.1, 16.29, 41.61], [2.57, 16.28, 38.89], [1.35, 18.36, 37.14], [0.17, 16.29, 35.1], [2.55, 16.35, 33.02], [1.29, 18.49, 31.37], [3.83, 14.21, 47.13], [6.26, 14.21, 45.56], [5.01, 16.29, 43.18], [3.76, 14.22, 41.61], [6.24, 14.21, 38.89], [5.01, 16.29, 37.14], [3.73, 14.15, 35.04], [6.26, 14.18, 33.1], [5.05, 16.42, 31.08], [3.84, 18.36, 47.13], [6.27, 18.37, 45.56], [5.02, 20.44, 43.18], [3.78, 18.37, 41.61], [6.25, 18.36, 38.89], [5.02, 20.44, 37.14], [3.8, 18.36, 35.21], [6.22, 18.38, 33.06], [4.98, 20.56, 31.54]], "relaxed_positions_A": [[7.25, 2.7, 6.91], [2.1, 3.82, 7.6], [6.86, 0.21, 7.57], [2.34, 6.11, 6.63], [3.66, 2.52, 9.07], [1.43, 6.84, 8.92], [6.1, 3.53, 9.11], [6.24, 6.15, 9.17], [2.49, 6.08, 11.16], [7.34, 0.01, 11.22], [2.46, 3.44, 11.22], [7.3, 2.58, 11.27], [6.1, 6.02, 13.3], [6.12, 3.46, 13.34], [3.73, 20.78, 13.34], [3.7, 2.64, 13.39], [0.04, 2.64, 15.42], [2.46, 3.46, 15.47], [0.0, 0.0, 15.47], [2.43, 6.02, 15.52], [3.65, 2.56, 17.54], [3.73, 20.78, 17.59], [6.12, 3.46, 17.59], [6.16, 6.1, 17.64], [2.49, 6.1, 19.66], [0.0, 0.0, 19.71], [2.46, 3.46, 19.71], [7.32, 2.56, 19.76], [6.1, 6.02, 21.79], [6.12, 3.46, 21.83], [3.73, 20.78, 21.83], [3.7, 2.64, 21.88], [0.02, 2.64, 23.89], [2.43, 3.47, 23.94], [0.06, 20.78, 23.94], [2.46, 6.03, 24.0], [3.64, 2.47, 25.96], [1.38, 6.93, 26.15], [6.08, 3.5, 26.03], [6.27, 6.12, 26.06], [2.49, 6.17, 28.33], [6.93, 0.23, 27.64], [2.16, 3.79, 27.62], [7.22, 2.67, 28.25], [4.82, 9.63, 6.91], [7.01, 10.75, 7.6], [4.43, 7.13, 7.57], [7.25, 13.03, 6.63], [1.24, 9.44, 9.07], [6.34, 13.76, 8.92], [3.67, 10.45, 9.11], [3.81, 13.07, 9.17], [0.06, 13.01, 11.16], [4.91, 6.94, 11.22], [0.03, 10.37, 11.22], [4.88, 9.5, 11.27], [3.68, 12.94, 13.3], [3.7, 10.39, 13.34], [1.24, 6.92, 13.34], [1.28, 9.56, 13.39], [4.95, 9.56, 15.42], [0.03, 10.39, 15.47], [4.91, 6.92, 15.47], [7.35, 12.94, 15.52], [1.22, 9.48, 17.54], [1.24, 6.92, 17.59], [3.7, 10.39, 17.59], [3.73, 13.02, 17.64], [0.06, 13.02, 19.66], [4.91, 6.92, 19.71], [0.03, 10.39, 19.71], [4.89, 9.48, 19.76], [3.68, 12.94, 21.79], [3.7, 10.39, 21.83], [1.24, 6.92, 21.83], [1.28, 9.56, 21.88], [4.94, 9.57, 23.92], [0.05, 10.34, 24.02], [4.93, 6.95, 23.94], [7.36, 12.91, 23.99], [1.2, 9.49, 26.16], [6.23, 13.71, 26.13], [3.69, 10.36, 26.11], [3.76, 13.0, 26.11], [7.2, 13.1, 28.39], [4.65, 7.15, 27.63], [7.33, 10.52, 28.34], [4.83, 9.56, 28.33], [2.4, 16.55, 6.91], [4.59, 17.67, 7.6], [2.0, 14.06, 7.57], [4.82, 19.96, 6.63], [6.15, 16.37, 9.07], [3.91, 20.69, 8.92], [1.24, 17.38, 9.11], [1.38, 20.0, 9.17], [4.97, 19.93, 11.16], [2.48, 13.86, 11.22], [4.94, 17.29, 11.22], [2.45, 16.43, 11.27], [1.25, 19.87, 13.3], [1.27, 17.31, 13.34], [6.15, 13.85, 13.34], [6.19, 16.49, 13.39], [2.52, 16.49, 15.42], [4.94, 17.31, 15.47], [2.48, 13.85, 15.47], [4.92, 19.87, 15.52], [6.13, 16.41, 17.54], [6.15, 13.85, 17.59], [1.27, 17.31, 17.59], [1.31, 19.95, 17.64], [4.97, 19.95, 19.66], [2.48, 13.85, 19.71], [4.94, 17.31, 19.71], [2.46, 16.41, 19.76], [1.25, 19.87, 21.79], [1.27, 17.31, 21.83], [6.15, 13.85, 21.83], [6.19, 16.49, 21.88], [2.5, 16.47, 23.9], [4.92, 17.28, 23.96], [2.49, 13.82, 23.96], [4.93, 19.84, 23.97], [6.15, 16.27, 25.96], [3.76, 20.67, 26.06], [1.23, 17.3, 26.06], [1.31, 19.94, 26.09], [4.81, 19.97, 28.27], [2.05, 13.99, 27.64], [4.62, 17.56, 27.58], [2.38, 16.43, 28.25], [0.14, 20.46, 47.22], [2.57, 20.46, 45.66], [1.27, 1.77, 43.28], [0.08, 20.47, 41.71], [2.55, 20.46, 38.98], [1.27, 1.76, 37.24], [0.07, 20.46, 35.25], [2.5, 20.46, 33.28], [1.25, 1.72, 31.54], [0.1, 3.84, 47.22], [2.53, 3.84, 45.66], [1.28, 5.92, 43.28], [0.04, 3.85, 41.71], [2.51, 3.84, 38.98], [1.28, 5.92, 37.24], [0.04, 3.86, 35.31], [2.47, 3.82, 33.21], [1.17, 5.88, 31.58], [3.76, 1.76, 47.22], [6.19, 1.77, 45.66], [4.94, 3.85, 43.28], [3.7, 1.77, 41.71], [6.17, 1.76, 38.98], [4.95, 3.84, 37.24], [3.71, 1.77, 35.27], [6.13, 1.8, 33.29], [4.89, 3.84, 31.5], [0.11, 8.0, 47.22], [2.54, 8.0, 45.66], [1.29, 10.08, 43.28], [0.05, 8.01, 41.71], [2.52, 8.0, 38.98], [1.29, 10.07, 37.24], [0.03, 8.02, 35.23], [2.46, 7.98, 33.21], [1.1, 10.01, 30.94], [3.77, 5.92, 47.22], [6.2, 5.92, 45.66], [4.96, 8.0, 43.28], [3.71, 5.93, 41.71], [6.18, 5.92, 38.98], [4.96, 8.0, 37.24], [3.63, 5.99, 35.18], [6.14, 5.91, 33.31], [4.89, 7.87, 31.49], [0.12, 12.15, 47.22], [2.55, 12.15, 45.66], [1.3, 14.23, 43.28], [0.06, 12.16, 41.71], [2.53, 12.15, 38.98], [1.31, 14.23, 37.24], [0.05, 12.15, 35.21], [2.54, 12.16, 33.17], [1.35, 14.28, 31.48], [3.78, 10.07, 47.22], [6.21, 10.08, 45.66], [4.97, 12.16, 43.28], [3.72, 10.08, 41.71], [6.19, 10.07, 38.98], [4.97, 12.15, 37.24], [3.77, 10.08, 35.22], [6.21, 10.07, 32.88], [4.89, 12.22, 31.39], [0.13, 16.31, 47.22], [2.56, 16.31, 45.66], [1.31, 18.39, 43.28], [0.07, 16.32, 41.71], [2.54, 16.31, 38.98], [1.32, 18.38, 37.24], [0.09, 16.29, 35.21], [2.54, 16.33, 33.15], [1.27, 18.46, 31.46], [3.79, 14.23, 47.22], [6.22, 14.23, 45.66], [4.98, 16.31, 43.28], [3.73, 14.24, 41.71], [6.21, 14.23, 38.98], [4.98, 16.31, 37.24], [3.7, 14.17, 35.09], [6.22, 14.22, 33.18], [4.99, 16.34, 31.42], [3.81, 18.38, 47.22], [6.24, 18.39, 45.66], [4.99, 20.47, 43.28], [3.74, 18.39, 41.71], [6.22, 18.38, 38.98], [4.99, 20.46, 37.24], [3.77, 18.37, 35.29], [6.22, 18.39, 33.21], [4.96, 20.54, 31.63]], "largest_force_eV_per_A": 0.038}, "notes_on_the_results": {"warnings": ["Sb₂Te has few states at its Fermi level, which its faces, strain or doping can therefore move, and it's calculated without spin–orbit coupling. On this k-mesh its slab shows a gap of 0.15 eV, within which that level is unsure, and the standard errors allow half of it."]}, "run_times": ["structure search with the learned potential PET-MAD and D3 (222 atoms): 369 s on 16 vCPUs (AMD EPYC).", "r²SCAN+rVV10 potentials and edges of a bulk crystal in our DFT code (8 atoms): 8 s on 16 vCPUs (AMD EPYC).", "HSE06 band edges of a bulk crystal in our DFT code (8 atoms): 24 s on 16 vCPUs (Intel Xeon).", "r²SCAN+rVV10 relaxation of a slab in our DFT code, 5 runs (90 to 222 atoms): 117 to 2,853 s each on 16 vCPUs (Intel Xeon).", "r²SCAN+rVV10 single point of a slab in our DFT code, 3 runs (132 to 222 atoms): 362 to 994 s each on 60 vCPUs (Intel Xeon).", "r²SCAN+rVV10 single point of a slab in our DFT code, 2 runs (90 atoms): 249 to 374 s each on 16 vCPUs (Intel Xeon)."]}